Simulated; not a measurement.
{"formula": "Cs3V5O14", "space_group": "P31m", "property": "elastic stiffness", "method": {"name": "r²SCAN, from the stresses under strains of about 1% with the atoms relaxed, at 0 K", "program": "dft", "known_error": "In our tests of r²SCAN on semiconductors and insulators without moments, the bulk modulus was typically 6% from the measured one (167 crystals), and the shear modulus 4%, mostly too high (57)."}, "notes": ["The constants are the independent ones, in Voigt's notation, with x along a and y in the plane of a and b.", "The first three moduli are a polycrystal's, as Hill's means of Reuss's and Voigt's bounds, and they give the sound speeds and the Debye temperature. The hydrostatic bulk modulus is a single crystal's, in the limit of zero pressure. The minimum conductivity is Cahill's estimate of what vibrations alone would carry in the same solid fully disordered, at high temperature, and isn't the crystal's.", "An elastically stable crystal can still have unstable vibrations.", "The remaining notes are on the crystal's structure and ground state.", "In our tests on thirteen oxides of pentavalent V, the gap in r²SCAN was from 13% narrower than the measured one to 30% wider, and more often wider."], "caution": "Some of these results are doubtful; see the notes after them.", "values": {"bulk_modulus_GPa": 41.6, "shear_modulus_GPa": 21.2, "young_modulus_GPa": 54.3, "poisson_ratio": 0.28, "elastically_stable": true, "elastic_constants_GPa": {"C11": 119, "C12": 64.6, "C13": 20.9, "C33": 30.9, "C44": 17.1, "C15": -2.0}, "density_g_per_cm3": 3.8, "hydrostatic_bulk_modulus_GPa": 29.7, "bulk_modulus_bounds_GPa": [29.7, 53.5], "shear_modulus_bounds_GPa": [19.3, 23.1], "universal_anisotropy_index": 1.8, "bulk_over_shear_modulus": 1.96, "young_moduli_along_x_y_z_GPa": [79.8, 79.8, 26.1], "linear_compressibilities_along_x_y_z_per_TPa": [2.09, 2.09, 29.5], "longitudinal_sound_speed_km_per_s": 4.28, "transverse_sound_speed_km_per_s": 2.36, "mean_sound_speed_km_per_s": 2.63, "debye_temperature_K": 302, "minimum_lattice_thermal_conductivity_W_per_m_K": 0.75}, "structure": {"cell": {"a": 8.666, "c": 5.889}, "sites": [["Cs", "3c", 0.3817, 0, 0], ["V", "2b", "1/3", "2/3", 0.4797], ["V", "3c", 0.7695, 0, 0.4974], ["O", "2b", "1/3", "2/3", 0.7556], ["O", "3c", 0.1667, 0, 0.4442], ["O", "3c", 0.7436, 0, 0.7663], ["O", "6d", 0.1691, 0.7087, 0.3783]], "relaxed_in": "r²SCAN", "starting_structure": "a guess, made by putting other elements into another crystal's structure, and relaxing or resizing it with learned potentials"}, "ground_state": {"method": "r²SCAN", "program": "dft", "energy_above_hull_meV_per_atom": 0, "magnetic_order": "none"}, "notes_on_the_results": {"notes": ["The crystal is so anisotropic that its polycrystal's bulk modulus, and what follows from that, is only a rough guide."]}, "run_times": {"this_property": ["r²SCAN relaxation in a fixed cell for the elastic constants, 5 runs (22 atoms, 80 k-points): from 13 s (2 steps) to 79 s (8 steps) on 16 vCPUs (Intel Xeon), summing to 4.4 min."]}}